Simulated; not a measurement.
{"formula": "FrMnSe2", "space_group": "C2/c", "property": "effective masses", "method": {"name": "r²SCAN+rVV10 without spin–orbit coupling or phonons, as the bare bands' conductivity masses, averaged over each edge's carriers at 300 K", "program": "The DFT code and BoltzTraP2 26.3.1", "known_error": "We have no test on magnets, whose masses depend strongly on the functional."}, "notes": ["A carrier's mass is the harmonic mean over directions.", "The distance to the next band is the least at one k-point, among the states within 0.1 eV of the edge.", "The masses are averaged over magnetic domains.", "The moments are held in their order, which a real crystal may have lost at 300 K. Another order, even of nearly the same energy, can halve or double a heavy mass.", "The remaining notes are on the crystal's structure and ground state.", "Nearly all the compounds of Fr from which the hull is built are copies of like elements' compounds, so a missing competing phase is likelier than usual.", "Without a U, the gap in r²SCAN+rVV10 of a compound with moments on an open d shell can be several times too narrow.", "r²SCAN+rVV10 can choose the wrong magnetic order, or give one to a crystal that really has none."], "caution": "Some of these results are doubtful; see the notes after them.", "values": {"electron_mass_mₑ": 1.8, "electron_masses_by_direction_mₑ": {"along c": 0.67, "along b": 12, "normal to the bc plane": 19}, "electron_density_of_states_mass_mₑ": 3.3, "effective_density_of_conduction_states_at_300_K_per_cm3": 1.5e+20, "distance_to_the_next_conduction_band_of_its_spin_eV": 0.0, "hole_mass_mₑ": 1.9, "hole_masses_by_direction_mₑ": {"along c": 0.85, "along b": 3.9, "normal to the bc plane": 5.5}, "hole_density_of_states_mass_mₑ": 3.3, "effective_density_of_valence_states_at_300_K_per_cm3": 1.5e+20, "distance_to_the_next_valence_band_of_its_spin_eV": 0.02}, "structure": {"cell": {"a": 6.992, "b": 13.572, "c": 6.278, "beta": 116.19}, "sites": [["Fr", "4e", 0, 0.1429, 0.25], ["Mn", "4e", 0, 0.5004, 0.25], ["Se", "8f", 0.1446, 0.3846, 0.0723]], "relaxed_in": "r²SCAN+rVV10", "starting_structure": "a guess, made by putting other elements into a known structure and scaling its cell"}, "ground_state": {"method": "r²SCAN+rVV10", "program": "dft", "energy_above_hull_meV_per_atom": 55, "magnetic_order": "antiferromagnetic"}, "notes_on_the_results": {"notes": ["The gap of these bands, 0.51 eV, is well under HSE06's, 1.13, but HSE06 can overstate the gaps of such compounds, so either may be the nearer.", "The real crystal may be a metal, without these band edges.", "The magnetic cell is twice as large as the crystal's primitive cell. That folds the bands, so the next band can be the same one, brought from another wavevector.", "The remaining notes are on the crystal's structure and ground state.", "The crystal's relaxation moved far from the starting structure."]}, "run_times": {"this_property": ["r²SCAN+rVV10 single point with band energies, 6 runs (16 atoms, 90 k-points, spin-polarised): from 1.7 min (bands at 1 k-point) to 14 min (bands at 264 k-points) on 16 vCPUs (Intel Xeon), summing to 34 min.", "BoltzTraP2, band interpolation and Boltzmann transport (16 atoms, 12 bands, 580 irreducible k-points): 8 s on 4 vCPUs (Intel Xeon).", "Together these used 9.0 vCPU-hours."]}}